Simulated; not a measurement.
{"material": "Fm-3m CsF(100) on Pnma P₂O₅(100)", "family": "junctions of semiconductors and insulators", "design": {"substrate": "P2O5", "film": "CsF", "fit": 1}, "method": "One abrupt interface between two stoichiometric slabs in vacuum, at 0 K, with the film strained to the substrate. Indices are on the axes of each space group's standard setting. Each crystal was relaxed beforehand in r²SCAN+rVV10 in VASP. The learned potential PET-MAD ranked its faces and endings, and with D3 chose the arrangement, and but for magnetic metals and some other magnets set the film's thinning and inner displacements and each slab's far face, which DFT holds as they are. r²SCAN+rVV10 in our DFT code (PAW, 480 eV, dipole correction) relaxed up to 6 Å on each side of the interface, and the same atoms of each slab alone, for up to three pairs of endings. The values are those of the pair with the highest work of separation less the cost of its two cuts, which is the potential's less what the bare slabs gain in DFT. Band edges are those of the unstrained bulk crystals in HSE06, plus any spin–orbit shift from r²SCAN in VASP, lined up by the atoms' potentials in each slab's middle, and followed to the interface along any field there.", "check_against_measurements": {"summary": "The valence offsets were compared with published measurements on 103 pairs, whatever face was measured, and the conduction offsets on 40, many of them derived from measured gaps. They were 0.91 and 0.93 eV off (root mean square). Half of the valence offsets were within 0.38 eV, but 19 missed by over 1 eV, and the worst by 3.9 eV. Sorted afterwards, those with a face that is said to be made neutral by a partly filled plane, or with a warning of a field, did no better than predicting no change, and those with a gap of over 6 eV were about 1.2 eV off. The work and the dipole are unchecked. About a fifth of the library was added after this comparison: most of its magnets, ordered alloys and semimetals, every crystal of over 24 atoms, and those with Pr, Nd or a noble gas.", "properties": {"valence offset": {"bar": "missed, with a mean error in a change of 0.92 eV, against a bar of 0.35 and 1.76 for predicting no change", "least_change_taken_as_resolved": "0.95 eV"}, "conduction offset": {"bar": "missed, with a mean error in a change of 0.70 eV, against a bar of 0.35 and 1.42 for predicting no change", "least_change_taken_as_resolved": "0.95 eV"}}}, "known_limit": "Our DFT code often warns that a k-mesh, which is shifted off Γ, lacks the crystal's symmetry. For 107 bulk crystals with that warning, the HSE06 gaps were within 0.1 eV of VASP's. Its effect on the slabs is untested.", "warnings": ["Only those faces of P₂O₅ that have small cells were tried, so it may have one of lower energy.", "Nothing tests how far the two crystals would react in time, or whether this interface could be grown. Other faces, endings or oxygen contents can give very different values."], "substrate": {"formula": "P2O5", "space_group": "Pnma", "lattice_lengths_A": [9.046, 4.888, 7.095], "face": "(100)", "cells_in_the_ending": 1, "outer_planes_before_relaxing": "O, P at 1.4 Å, O₃ at 1.7 Å, PO at 2.6 Å", "on_the_relaxed_bare_face": "each element's outermost atom lies at a depth of 0.0 Å for O and 1.3 Å for P", "hse06_gap_eV": 7.61, "r2scan_rvv10_gap_without_spin_orbit_coupling_eV": 6.35, "spin_orbit_coupling_included": false, "bare_ionisation_energy_eV": 10.91, "bare_electron_affinity_eV": 3.31}, "film": {"formula": "CsF", "space_group": "Fm-3m", "lattice_lengths_A": [5.951, 5.951, 5.951], "face": "(100)", "cells_in_the_ending": 1, "outer_planes_before_relaxing": "CsF, CsF at 3.0 Å", "on_the_relaxed_bare_face": "each element's outermost atom lies at a depth of 0.0 Å for Cs and 0.1 Å for F", "note": "The lattice lengths are the unstrained crystal's, and the bare levels the strained film's.", "hse06_gap_eV": 7.35, "r2scan_rvv10_gap_without_spin_orbit_coupling_eV": 6.09, "spin_orbit_coupling_included": true, "bare_ionisation_energy_eV": 6.81, "bare_electron_affinity_eV": -0.53}, "fit": "6 cells of CsF(100) on 3 of P₂O₅(100), with [011] along [011], in 104.0 Å² and 252 atoms; the film is strained by +2.6% and −4.5% in the plane and +0.6% along its normal", "values": {"valence_offset_eV": 4.05, "conduction_offset_eV": 3.79, "work_of_separation_J_per_m2": 0.1, "shortest_distance_across_A": 3.03, "interface_dipole_eV": -0.05, "alignment": "staggered (type II), with the lower conduction edge in P₂O₅ and the higher valence edge in CsF"}, "standard_errors": {}, "definitions": {"valence_offset_eV": "The film's valence edge less the substrate's.", "conduction_offset_eV": "The film's conduction edge less the substrate's.", "work_of_separation_J_per_m2": "The energy to part the interface into two relaxed slabs, with the film still strained.", "shortest_distance_across_A": "The shortest distance between an atom of the substrate and one of the film.", "interface_dipole_eV": "How far joining raises the film's levels against the substrate's, from where a common vacuum level puts them."}, "search": ["the learned potential PET-MAD, with D3's dispersion, relaxed 32 placings, and has a work of separation of 0.38 J/m² for this one", "P₂O₅ ends, before relaxing and in one cell of its face, in O, P at 1.4 Å, O₃ at 1.7 Å, PO at 2.6 Å", "CsF ends, before relaxing and in one cell of its face, in CsF, CsF at 3.0 Å"], "other_endings": [], "bonding": "shortest distance across 3.03 Å (F–O, the film's atom first); contacts within 1.17 times their covalent radii and 0.7 Å of both atoms' shortest: Cs–O 2.9 per nm² at 3.16–3.59 Å", "structure": {"cell_A": [[4.888, 7.095, 0.0], [-9.775, 7.095, 0.0], [0.0, 0.0, 53.76]], "symbols": "O P O O O O P P O O O O P O O P O O O O P P O O O O P O O P O O O O P P O O O O P O O P O O O O P P O O O O P O O P O O O O P P O O O O P O O P O O O O P P O O O O P O O P O O O O P P O O O O P O O P O O O O P P O O O O P O O P O O O O P P O O O O P O O P O O O O P P O O O O P O O P O O O O P P O O O O P O O P O O O O P P O O O O P O Cs F Cs F Cs F Cs F Cs F Cs F Cs F Cs F Cs F Cs F Cs F Cs F Cs F Cs F Cs F Cs F Cs F Cs F Cs F Cs F Cs F Cs F Cs F Cs F Cs F Cs F Cs F Cs F Cs F Cs F Cs F Cs F Cs F Cs F Cs F Cs F Cs F Cs F Cs F Cs F Cs F Cs F", "substrate_atoms": 168, "positions_from_the_learned_potential_A": [[-6.12, 6.56, 6.94], [-6.11, 5.93, 8.23], [-4.88, 4.97, 8.51], [-2.44, 12.05, 8.53], [-1.22, 9.32, 8.64], [-6.11, 6.87, 9.52], [-3.66, 12.01, 9.52], [-1.22, 8.43, 9.77], [-3.67, 10.47, 9.87], [-3.67, 12.97, 10.6], [-4.88, 8.52, 10.76], [-2.45, 8.52, 10.76], [-3.67, 9.47, 11.08], [-1.22, 11.25, 11.43], [-3.67, 9.99, 12.44], [-6.11, 4.65, 12.8], [-4.89, 5.58, 13.15], [-7.32, 5.58, 13.15], [-1.22, 8.22, 13.23], [-1.22, 10.71, 13.98], [-3.67, 12.72, 14.13], [-1.22, 9.17, 14.31], [-3.67, 7.16, 14.46], [-3.67, 11.77, 15.21], [-4.88, 9.13, 15.29], [-2.45, 9.13, 15.29], [-3.67, 8.2, 15.63], [-6.11, 6.48, 15.96], [-3.67, 7.71, 17.0], [-6.11, 5.99, 17.33], [-4.89, 5.06, 17.67], [-2.44, 12.16, 17.67], [-1.22, 9.51, 17.75], [-6.11, 7.03, 18.5], [-3.67, 12.11, 18.65], [-1.22, 8.56, 18.84], [-3.67, 10.57, 18.99], [-3.67, 13.06, 19.73], [-4.88, 8.61, 19.82], [-2.45, 8.61, 19.82], [-3.67, 9.54, 20.15], [-1.24, 11.26, 20.52], [-3.67, 10.03, 21.53], [-6.12, 4.7, 21.86], [-4.9, 5.64, 22.19], [-7.32, 5.65, 22.21], [-1.23, 8.28, 22.39], [-1.24, 10.8, 23.1], [-3.67, 12.85, 23.16], [-1.23, 9.27, 23.44], [-3.67, 7.31, 23.41], [-3.7, 12.0, 24.34], [-4.89, 9.24, 24.4], [-2.44, 9.19, 24.47], [-3.69, 8.25, 24.68], [-3.75, 7.61, 25.97], [3.65, 6.56, 6.94], [3.67, 5.93, 8.23], [-4.88, 12.07, 8.51], [2.45, 4.96, 8.53], [-6.11, 9.32, 8.64], [3.67, 6.87, 9.52], [1.22, 4.91, 9.52], [-6.11, 8.43, 9.77], [1.22, 3.37, 9.87], [1.22, 5.88, 10.6], [0.01, 1.43, 10.76], [-7.34, 8.52, 10.76], [1.22, 2.37, 11.08], [-6.11, 11.25, 11.43], [1.22, 2.89, 12.44], [-6.11, 11.74, 12.8], [-4.89, 12.67, 13.15], [2.45, 5.58, 13.15], [-6.11, 8.22, 13.23], [-6.11, 10.71, 13.98], [1.22, 5.63, 14.13], [-6.11, 9.17, 14.31], [-8.55, 7.16, 14.46], [1.22, 4.67, 15.21], [0.01, 2.03, 15.29], [-7.34, 9.13, 15.29], [-8.55, 8.2, 15.63], [3.67, 6.48, 15.96], [-8.55, 7.71, 17.0], [3.67, 5.99, 17.33], [-4.89, 12.16, 17.67], [2.45, 5.06, 17.67], [-6.11, 9.51, 17.75], [3.67, 7.03, 18.5], [1.22, 5.02, 18.65], [-6.11, 8.56, 18.84], [1.22, 3.48, 18.99], [1.22, 5.97, 19.73], [0.01, 1.51, 19.82], [-7.34, 8.61, 19.82], [1.22, 2.44, 20.15], [-6.11, 11.3, 20.48], [1.23, 2.94, 21.53], [-6.11, 11.82, 21.83], [-4.89, 12.76, 22.18], [2.46, 5.68, 22.18], [-6.12, 8.28, 22.36], [-6.12, 10.82, 23.05], [1.22, 5.76, 23.14], [-6.12, 9.29, 23.39], [-8.56, 7.32, 23.42], [1.21, 4.9, 24.3], [-0.02, 2.11, 24.46], [-7.33, 9.24, 24.41], [-8.54, 8.27, 24.68], [-8.49, 7.65, 25.99], [-1.24, 6.56, 6.94], [-1.22, 5.93, 8.23], [0.01, 4.97, 8.51], [-2.44, 4.96, 8.53], [-1.22, 2.23, 8.64], [-1.22, 6.87, 9.52], [-3.66, 4.91, 9.52], [-1.22, 1.34, 9.77], [-3.67, 3.37, 9.87], [-3.67, 5.88, 10.6], [0.01, 8.52, 10.76], [2.43, 8.52, 10.76], [1.22, 9.47, 11.08], [-1.22, 4.16, 11.43], [-3.67, 2.89, 12.44], [-1.22, 4.65, 12.8], [-0.01, 5.58, 13.15], [-2.44, 5.58, 13.15], [-1.22, 1.13, 13.23], [-1.22, 3.62, 13.98], [-3.67, 5.63, 14.13], [-1.22, 2.08, 14.31], [1.22, 7.16, 14.46], [-3.67, 4.67, 15.21], [0.01, 9.13, 15.29], [-2.45, 2.03, 15.29], [1.22, 8.2, 15.63], [-1.22, 6.48, 15.96], [1.22, 7.71, 17.0], [-1.22, 5.99, 17.33], [-0.01, 5.06, 17.67], [-2.44, 5.06, 17.67], [-1.22, 2.42, 17.75], [-1.22, 7.03, 18.5], [-3.67, 5.02, 18.65], [-1.22, 1.47, 18.84], [-3.67, 3.48, 18.99], [-3.67, 5.97, 19.73], [0.01, 8.61, 19.82], [2.44, 8.61, 19.82], [1.22, 9.54, 20.15], [-1.22, 4.18, 20.49], [-3.66, 2.94, 21.53], [-1.21, 4.72, 21.84], [-0.01, 5.68, 22.17], [-2.43, 5.65, 22.18], [-1.21, 1.2, 22.37], [-1.19, 3.72, 23.07], [-3.66, 5.74, 23.15], [-1.21, 2.2, 23.41], [1.22, 7.33, 23.42], [-3.66, 4.89, 24.32], [-0.01, 9.22, 24.46], [-2.45, 2.16, 24.4], [1.24, 8.28, 24.68], [1.27, 7.66, 25.99], [-6.45, 8.65, 46.82], [-3.6, 9.24, 46.7], [-3.59, 9.24, 43.79], [-6.44, 8.65, 43.86], [-6.45, 8.65, 40.79], [-3.59, 9.24, 40.79], [-3.59, 9.24, 37.8], [-6.45, 8.65, 37.8], [-6.45, 8.65, 34.81], [-3.59, 9.24, 34.81], [-3.42, 9.11, 31.69], [-6.22, 8.45, 31.84], [-6.28, 8.5, 28.54], [-3.47, 9.29, 28.86], [-3.19, 6.28, 46.82], [-0.34, 6.87, 46.7], [-0.33, 6.88, 43.79], [-3.19, 6.29, 43.86], [-3.19, 6.28, 40.79], [-0.34, 6.87, 40.79], [-0.34, 6.87, 37.8], [-3.19, 6.28, 37.8], [-3.19, 6.28, 34.81], [-0.34, 6.87, 34.81], [-0.18, 6.7, 31.81], [-3.03, 6.1, 31.88], [-3.09, 6.16, 28.68], [-0.26, 6.68, 29.0], [0.07, 3.92, 46.82], [2.92, 4.51, 46.7], [2.93, 4.51, 43.79], [0.07, 3.92, 43.86], [0.07, 3.92, 40.79], [2.92, 4.51, 40.79], [2.92, 4.51, 37.8], [0.07, 3.92, 37.8], [0.07, 3.92, 34.81], [2.92, 4.51, 34.81], [-6.65, 11.42, 31.71], [0.27, 3.73, 31.87], [0.21, 3.76, 28.66], [-6.68, 11.43, 28.85], [-4.0, 12.19, 46.82], [-6.04, 5.69, 46.7], [-6.03, 5.7, 43.79], [-4.0, 12.2, 43.86], [-4.0, 12.19, 40.79], [-6.04, 5.69, 40.79], [-6.04, 5.69, 37.8], [-4.0, 12.19, 37.8], [-4.0, 12.19, 34.81], [-6.04, 5.69, 34.81], [-5.91, 5.51, 31.7], [-3.82, 12.01, 31.98], [-3.87, 12.17, 28.18], [-5.95, 5.48, 28.84], [-0.75, 9.83, 46.82], [-2.79, 3.32, 46.7], [-2.77, 3.33, 43.79], [-0.74, 9.83, 43.86], [-0.74, 9.83, 40.79], [-2.78, 3.32, 40.79], [-2.78, 3.32, 37.8], [-0.74, 9.83, 37.8], [-0.74, 9.83, 34.81], [-2.78, 3.32, 34.81], [-2.6, 3.18, 31.74], [-0.53, 9.63, 31.83], [-0.61, 9.64, 28.63], [-2.65, 3.21, 28.88], [2.51, 7.46, 46.82], [0.47, 0.96, 46.7], [0.49, 0.97, 43.79], [2.52, 7.47, 43.86], [2.51, 7.46, 40.79], [0.48, 0.96, 40.79], [0.48, 0.96, 37.8], [2.51, 7.46, 37.8], [2.51, 7.46, 34.81], [0.48, 0.96, 34.81], [-9.1, 7.87, 31.78], [2.69, 7.29, 31.89], [2.62, 7.31, 28.8], [-9.17, 7.94, 29.0]], "relaxed_positions_A": [[-6.12, 6.56, 6.94], [-6.11, 5.93, 8.23], [-4.88, 4.97, 8.51], [-2.44, 12.05, 8.53], [-1.22, 9.32, 8.64], [-6.11, 6.87, 9.52], [-3.66, 12.01, 9.52], [-1.22, 8.43, 9.77], [-3.67, 10.47, 9.87], [-3.67, 12.97, 10.6], [-4.88, 8.52, 10.76], [-2.45, 8.52, 10.76], [-3.67, 9.47, 11.08], [-1.22, 11.25, 11.43], [-3.67, 9.99, 12.44], [-6.11, 4.65, 12.8], [-4.89, 5.58, 13.15], [-7.32, 5.58, 13.15], [-1.22, 8.22, 13.23], [-1.22, 10.71, 13.98], [-3.67, 12.72, 14.13], [-1.22, 9.17, 14.31], [-3.67, 7.16, 14.46], [-3.67, 11.77, 15.21], [-4.88, 9.13, 15.29], [-2.45, 9.13, 15.29], [-3.67, 8.2, 15.63], [-6.11, 6.48, 15.96], [-3.67, 7.71, 17.0], [-6.11, 5.99, 17.33], [-4.89, 5.06, 17.67], [-2.44, 12.16, 17.67], [-1.22, 9.51, 17.75], [-6.11, 7.03, 18.5], [-3.67, 12.11, 18.65], [-1.22, 8.56, 18.84], [-3.67, 10.57, 18.99], [-3.67, 13.06, 19.73], [-4.88, 8.61, 19.82], [-2.45, 8.61, 19.82], [-3.67, 9.54, 20.17], [-1.23, 11.26, 20.52], [-3.67, 10.03, 21.53], [-6.11, 4.69, 21.88], [-4.9, 5.63, 22.19], [-7.32, 5.65, 22.19], [-1.23, 8.3, 22.38], [-1.24, 10.79, 23.1], [-3.67, 12.84, 23.17], [-1.23, 9.26, 23.46], [-3.67, 7.3, 23.42], [-3.68, 11.95, 24.31], [-4.89, 9.22, 24.42], [-2.44, 9.18, 24.47], [-3.69, 8.23, 24.71], [-3.73, 7.56, 25.98], [3.65, 6.56, 6.94], [3.67, 5.93, 8.23], [-4.88, 12.07, 8.51], [2.45, 4.96, 8.53], [-6.11, 9.32, 8.64], [3.67, 6.87, 9.52], [1.22, 4.91, 9.52], [-6.11, 8.43, 9.77], [1.22, 3.37, 9.87], [1.22, 5.88, 10.6], [0.01, 1.43, 10.76], [-7.34, 8.52, 10.76], [1.22, 2.37, 11.08], [-6.11, 11.25, 11.43], [1.22, 2.89, 12.44], [-6.11, 11.74, 12.8], [-4.89, 12.67, 13.15], [2.45, 5.58, 13.15], [-6.11, 8.22, 13.23], [-6.11, 10.71, 13.98], [1.22, 5.63, 14.13], [-6.11, 9.17, 14.31], [-8.55, 7.16, 14.46], [1.22, 4.67, 15.21], [0.01, 2.03, 15.29], [-7.34, 9.13, 15.29], [-8.55, 8.2, 15.63], [3.67, 6.48, 15.96], [-8.55, 7.71, 17.0], [3.67, 5.99, 17.33], [-4.89, 12.16, 17.67], [2.45, 5.06, 17.67], [-6.11, 9.51, 17.75], [3.67, 7.03, 18.5], [1.22, 5.02, 18.65], [-6.11, 8.56, 18.84], [1.22, 3.48, 18.99], [1.22, 5.97, 19.73], [0.01, 1.51, 19.82], [-7.34, 8.61, 19.82], [1.22, 2.45, 20.17], [-6.12, 11.29, 20.5], [1.23, 2.94, 21.53], [-6.11, 11.81, 21.86], [-4.9, 12.75, 22.18], [2.45, 5.66, 22.19], [-6.11, 8.3, 22.35], [-6.11, 10.81, 23.07], [1.22, 5.75, 23.18], [-6.11, 9.27, 23.43], [-8.55, 7.31, 23.42], [1.23, 4.86, 24.31], [-0.01, 2.09, 24.47], [-7.34, 9.22, 24.42], [-8.54, 8.23, 24.72], [-8.49, 7.57, 25.99], [-1.24, 6.56, 6.94], [-1.22, 5.93, 8.23], [0.01, 4.97, 8.51], [-2.44, 4.96, 8.53], [-1.22, 2.23, 8.64], [-1.22, 6.87, 9.52], [-3.66, 4.91, 9.52], [-1.22, 1.34, 9.77], [-3.67, 3.37, 9.87], [-3.67, 5.88, 10.6], [0.01, 8.52, 10.76], [2.43, 8.52, 10.76], [1.22, 9.47, 11.08], [-1.22, 4.16, 11.43], [-3.67, 2.89, 12.44], [-1.22, 4.65, 12.8], [-0.01, 5.58, 13.15], [-2.44, 5.58, 13.15], [-1.22, 1.13, 13.23], [-1.22, 3.62, 13.98], [-3.67, 5.63, 14.13], [-1.22, 2.08, 14.31], [1.22, 7.16, 14.46], [-3.67, 4.67, 15.21], [0.01, 9.13, 15.29], [-2.45, 2.03, 15.29], [1.22, 8.2, 15.63], [-1.22, 6.48, 15.96], [1.22, 7.71, 17.0], [-1.22, 5.99, 17.33], [-0.01, 5.06, 17.67], [-2.44, 5.06, 17.67], [-1.22, 2.42, 17.75], [-1.22, 7.03, 18.5], [-3.67, 5.02, 18.65], [-1.22, 1.47, 18.84], [-3.67, 3.48, 18.99], [-3.67, 5.97, 19.73], [0.01, 8.61, 19.82], [2.44, 8.61, 19.82], [1.22, 9.54, 20.17], [-1.22, 4.17, 20.52], [-3.67, 2.94, 21.54], [-1.22, 4.7, 21.88], [-0.01, 5.66, 22.19], [-2.43, 5.64, 22.19], [-1.21, 1.21, 22.38], [-1.2, 3.71, 23.1], [-3.67, 5.74, 23.18], [-1.22, 2.17, 23.45], [1.22, 7.31, 23.43], [-3.66, 4.85, 24.32], [-0.0, 9.21, 24.45], [-2.45, 2.13, 24.44], [1.22, 8.25, 24.72], [1.22, 7.6, 26.0], [-6.3, 8.49, 46.71], [-3.45, 9.08, 46.59], [-3.44, 9.09, 43.68], [-6.29, 8.5, 43.75], [-6.3, 8.49, 40.68], [-3.44, 9.09, 40.68], [-3.44, 9.09, 37.68], [-6.3, 8.49, 37.68], [-6.3, 8.49, 34.69], [-3.44, 9.09, 34.69], [-3.44, 9.1, 31.69], [-6.28, 8.49, 31.65], [-6.29, 8.46, 28.69], [-3.45, 9.17, 28.76], [-3.04, 6.13, 46.71], [-0.19, 6.72, 46.59], [-0.18, 6.73, 43.68], [-3.04, 6.14, 43.75], [-3.04, 6.13, 40.68], [-0.19, 6.72, 40.68], [-0.19, 6.72, 37.68], [-3.04, 6.13, 37.68], [-3.04, 6.13, 34.69], [-0.19, 6.72, 34.69], [-0.2, 6.72, 31.75], [-3.06, 6.13, 31.69], [-3.05, 6.12, 28.74], [-0.22, 6.71, 28.87], [0.22, 3.76, 46.71], [3.07, 4.35, 46.59], [3.08, 4.36, 43.68], [0.22, 3.77, 43.75], [0.22, 3.76, 40.68], [3.07, 4.36, 40.68], [3.07, 4.36, 37.68], [0.22, 3.76, 37.68], [0.22, 3.76, 34.69], [3.07, 4.36, 34.69], [-6.7, 11.44, 31.69], [0.22, 3.78, 31.66], [0.22, 3.79, 28.71], [-6.69, 11.41, 28.72], [-3.85, 12.04, 46.71], [-5.89, 5.54, 46.59], [-5.88, 5.55, 43.68], [-3.85, 12.05, 43.75], [-3.85, 12.04, 40.68], [-5.89, 5.54, 40.68], [-5.89, 5.54, 37.68], [-3.85, 12.04, 37.68], [-3.85, 12.04, 34.69], [-5.89, 5.54, 34.69], [-5.91, 5.53, 31.71], [-3.86, 12.04, 31.64], [-3.86, 12.11, 28.64], [-5.9, 5.51, 28.78], [-0.6, 9.68, 46.71], [-2.63, 3.17, 46.59], [-2.62, 3.18, 43.68], [-0.59, 9.68, 43.75], [-0.59, 9.68, 40.68], [-2.63, 3.17, 40.68], [-2.63, 3.17, 37.68], [-0.59, 9.68, 37.68], [-0.59, 9.68, 34.69], [-2.63, 3.17, 34.69], [-2.62, 3.17, 31.69], [-0.58, 9.68, 31.65], [-0.59, 9.65, 28.71], [-2.63, 3.16, 28.7], [2.66, 7.31, 46.71], [0.62, 0.81, 46.59], [0.64, 0.82, 43.68], [2.67, 7.32, 43.75], [2.67, 7.31, 40.68], [0.63, 0.81, 40.68], [0.63, 0.81, 37.68], [2.67, 7.31, 37.68], [2.67, 7.31, 34.69], [0.63, 0.81, 34.69], [-9.14, 7.91, 31.76], [2.65, 7.31, 31.72], [2.66, 7.29, 28.8], [-9.17, 7.97, 28.91]], "largest_force_eV_per_A": 0.031}, "run_times": ["structure search with the learned potential PET-MAD and D3 (252 atoms): 851 s on 16 vCPUs (AMD EPYC).", "r²SCAN+rVV10 potentials and edges of a bulk crystal in our DFT code, 2 runs (2 to 28 atoms): 6 to 7 s each on 16 vCPUs (AMD EPYC).", "HSE06 band edges of a bulk crystal in our DFT code (28 atoms): 6 s on 60 vCPUs (AMD EPYC).", "HSE06 band edges of a bulk crystal in our DFT code (2 atoms): 6 s on 16 vCPUs (AMD EPYC).", "r²SCAN+rVV10 relaxation of a slab in our DFT code, 3 runs (84 to 252 atoms): 76 to 1,432 s each on 16 vCPUs (Intel Xeon).", "r²SCAN+rVV10 single point of a slab in our DFT code, 3 runs (84 to 252 atoms): 95 to 366 s each on 16 vCPUs (Intel Xeon)."]}